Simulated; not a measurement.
{"property": "local vibrational modes of a defect", "host": "α-quartz SiO₂", "formula": "SiO2", "defect": "N on a site of O paired with P on a site of Si", "symbol": "N_O–P_Si", "charge": "0", "space_group_of_the_host": "P3_221", "series": ["Local modes of N on a site of O paired with another defect, in α-quartz SiO₂", "Local modes of N_O–P_Si in α-quartz SiO₂, by charge", "Local modes of N_O–P_Si(0) across hosts"], "method": "Every value is calculated by DFT, and not measured, in the plane-wave PAW program VASP 6.6.1, and is in the meta-GGA r²SCAN unless it's under another method's name. The cell has 72 sites, on the lattice of r²SCAN in our DFT code, with one mean-value k-point, a cutoff of 500 eV and the PAW files N_GW_new, O_GW_new, P_GW and Si. Each run began with a rough one in PBEsol. The form and spin that it starts from were the lowest at this charge in HSE06, in a search of many sites, shapes and spins in our DFT code, on an earlier build, in which this charge is stable for some Fermi levels. That leaves out states whose carrier spreads into the host's bands. Such a search misses a lower form in about 4% of cases. r²SCAN relaxed that start, and moved each light atom (N#2 and P#1) by ±0.02 Å along three axes. The other force constants began as the perfect supercell's in r²SCAN, with guessed springs for new bonds. Those that a local mode needs were then calculated, by further moves along it, until at least 95% of it lay along calculated moves. That analysis is by our own code. To compare methods, the screened hybrid HSE06 and the GGAs PBEsol and RPBE were each set to relax the defect in that cell, and to move it there along the highest of those modes, up to three (only the highest of a degenerate set), allowing for a small change in their shape. All keep that one lattice. Each method's own would change its values. There is no dispersion term, spin–orbit coupling, temperature or zero-point expansion of the lattice.", "lab_check": "For modes of heavier atoms, r²SCAN passed a check against 45 measured lines in semiconductors, with none in an oxide. It found no mode for one. Its harmonic values of the rest were 2.0% off on average and 9% at worst, and its changes between defects in one host were 8% off, with the right sign in 269 of the 270 that were over 3%. HSE06 was about 2% off, and PBEsol and RPBE 3 to 4% too low. Over both H and heavier atoms, 45 isotope shifts were 4.6% off. Most of the measured lines were read in abstracts, reviews and tables, and no mode in a gap of the host's bands was among them.", "known_error": "In 95 defects in oxides, nitrides and other crystals with wide gaps, a cell of about twice this size changed local modes by 0.5% on average and 2.6% at most, but for one that relaxed otherwise. A 2×2×2 k-mesh changed those of about 120 defects by 0.2% on average and 3% at most. Harder PAW files at 950 eV changed 115 defects' modes by 0.5% on average and 7% at most. Moving every atom changed three defects' by at most 0.2%. A mode near a band's edge can count as local in one cell and not in another, and one can be missed if it's weakly localised, above all in a gap, or if it lies mostly on a displaced neighbour. Under 1,000 cm⁻¹ HSE06's values, which come from its forces, are now and then rough. ", "definitions": "A local mode here lies outside the perfect crystal's phonon bands (over 1% above their top, or in a gap and 2.5% clear of them), and has at least 30% of its kinetic energy on the light atoms and their neighbours. The defect's other atoms may have modes of their own, which are given apart, and only where they were calculated and lie over 2% above the bands. The point group is that of the atoms within about 3 Å of the defect, to 0.05 Å. Modes that it makes degenerate are given as one, at their mean, since the cell's shape and its k-points can split them, and can lower the point group too. Wavenumbers are harmonic unless they're called anharmonic, and are for each element's commonest isotope. Whether a mode shows in infrared absorption or Raman scattering isn't calculated. A light atom's force constants and own wavenumbers are with every other atom held, along its three principal axes, and aren't lines of a spectrum. Its quartiles are those of the wavenumbers among which its kinetic energy along that axis is shared once all atoms move. Inside the host's bands these are rough, since they rest mostly on the perfect crystal's force constants, and are no sharp lines. A small v is a vacancy.", "structure_in_r²SCAN": {"shape": "One P lies on a 4-fold site of Si, with 1 N at 1.52 Å and 3 O at 1.57 to 1.58 Å. One N lies on a 2-fold site of O, with 1 P at 1.52 Å and 1 Si at 1.65 Å. Those two atoms are 1.52 Å apart.", "point_group": "C1", "atoms_Å": {"P#1": "0.000 0.000 0.000", "N#2": "0.845 -0.546 1.135", "O#3": "-0.998 -0.984 -0.715", "O#4": "-0.948 1.175 0.451", "O#5": "0.823 0.590 -1.209", "Si#6": "1.382 -1.981 1.752"}, "largest_force_left_eV/Å": 0.006}, "electrons_in_r²SCAN": {"net_spin_μB": 0, "least_gap_within_one_spin_at_the_k_point_eV": 5.96, "energies_of_other_net_spins_above_it_unrelaxed_eV": {"2 μB": 6.54}}, "top_of_the_host's_phonon_bands_in_r²SCAN": "1226 cm⁻¹, from the force constants of a perfect cell of 144 sites. Those lack the long-range field of the longest longitudinal optical waves, which may lie higher, or in a gap. Without that field a gap among the optical bands can also close, and a mode in it then isn't listed.", "local_modes": [{"r²SCAN_wavenumber_cm⁻¹": 1404, "degeneracy": 1, "lies": "15% above the host's phonon bands", "motion": "It's shared by P#1 and N#2.", "shares_of_its_kinetic_energy": {"N#2": 0.76, "P#1": 0.17, "Si#6": 0.03}, "moves_for_a_longest_of_1": {"P#1": "-0.17 0.12 -0.23", "N#2": "0.50 -0.58 0.64", "Si#6": "-0.04 0.12 -0.05"}, "changes_of_bonds_with_those_moves": {"P#1–N#2": 1.28, "N#2–Si#6": -1.04, "P#1–O#3": -0.13, "P#1–O#4": -0.11, "P#1–O#5": -0.1}, "direction_of_N#2's_move": "50° from the c axis", "isotopes_in_r²SCAN": [{"change": "¹⁵N in place of ¹⁴N at N#2", "wavenumber_cm⁻¹": 1369, "shift_cm⁻¹": -35.6}, {"change": "³⁰Si in place of ²⁸Si at Si#6", "wavenumber_cm⁻¹": 1403, "shift_cm⁻¹": -1.3}], "by_method_cm⁻¹": {"r²SCAN": 1404, "HSE06": 1424, "PBEsol": 1368, "RPBE": 1353}, "methods'_range_as_%_of_their_mean": 5.1}, {"r²SCAN_wavenumber_cm⁻¹": 1020, "degeneracy": 1, "lies": "in the gap between the host's phonon bands, from 861 to 1062 cm⁻¹", "motion": "It's mostly a motion of other atoms, with under a tenth of its kinetic energy on N#2 and P#1.", "shares_of_its_kinetic_energy": {"O#5": 0.4, "O#4": 0.13, "O#3": 0.11, "P#1": 0.09}, "moves_for_a_longest_of_1": {"P#1": "-0.28 -0.08 0.18", "O#3": "0.15 0.38 0.34", "O#4": "0.20 -0.44 -0.31", "O#5": "0.44 0.65 -0.62"}, "changes_of_bonds_with_those_moves": {"P#1–O#3": -0.64, "P#1–O#4": -0.7, "P#1–O#5": 1.26}, "isotopes_in_r²SCAN": [{"change": "¹⁸O in place of ¹⁶O at O#5", "wavenumber_cm⁻¹": 992, "shift_cm⁻¹": -27.5}], "by_method_cm⁻¹": {"r²SCAN": 1020, "HSE06": 1038, "PBEsol": 995, "RPBE": 970}, "methods'_range_as_%_of_their_mean": 6.8}, {"r²SCAN_wavenumber_cm⁻¹": 1007, "degeneracy": 1, "lies": "in the gap between the host's phonon bands, from 861 to 1062 cm⁻¹", "shares_of_its_kinetic_energy": {"O#4": 0.34, "O#3": 0.3, "P#1": 0.14}, "moves_for_a_longest_of_1": {"P#1": "0.00 -0.41 -0.21", "O#3": "0.40 0.65 0.53", "O#4": "-0.43 0.74 0.51", "O#5": "0.05 0.02 -0.06"}, "changes_of_bonds_with_those_moves": {"P#1–O#3": -1.26, "P#1–O#4": 1.33}, "by_method_cm⁻¹": {"r²SCAN": 1007, "HSE06": 1026, "PBEsol": 984, "RPBE": 957}, "methods'_range_as_%_of_their_mean": 7.0}], "light_atoms_in_r²SCAN": [{"atom": "N#2", "neighbours_Å": {"P#1": 1.517, "Si#6": 1.651}, "angle_between_them_°": 141, "principal_axes": [{"axis": "-0.49 0.60 -0.63", "force_constant_eV/Å²": 82.0, "own_wavenumber_cm⁻¹": 1262, "quartiles_cm⁻¹": [1400, 1400, 1400]}, {"axis": "0.31 0.80 0.51", "force_constant_eV/Å²": 13.4, "own_wavenumber_cm⁻¹": 510, "quartiles_cm⁻¹": [290, 470, 560]}, {"axis": "0.81 0.05 -0.58", "force_constant_eV/Å²": 5.97, "own_wavenumber_cm⁻¹": 341, "quartiles_cm⁻¹": [180, 300, 420]}]}, {"atom": "P#1", "neighbours_Å": {"N#2": 1.517, "O#3": 1.573, "O#4": 1.575, "O#5": 1.577}, "principal_axes": [{"axis": "-0.53 0.38 -0.76", "force_constant_eV/Å²": 79.6, "own_wavenumber_cm⁻¹": 836, "quartiles_cm⁻¹": [300, 830, 860]}, {"axis": "-0.04 0.88 0.47", "force_constant_eV/Å²": 52.8, "own_wavenumber_cm⁻¹": 681, "quartiles_cm⁻¹": [370, 610, 800]}, {"axis": "0.85 0.28 -0.45", "force_constant_eV/Å²": 48.4, "own_wavenumber_cm⁻¹": 652, "quartiles_cm⁻¹": [260, 600, 800]}]}], "bonds_by_method_Å": {"P#1–N#2": {"r²SCAN": 1.517, "HSE06": 1.514, "PBEsol": 1.527, "RPBE": 1.532}}, "host_crystal": {"primitive_cell_Å": ["4.9192 0.0000 0.0000", "-2.4596 4.2602 0.0000", "0.0000 0.0000 5.4160"], "supercell_matrices": {"72 sites": [[-1, -2, -1], [1, 2, -1], [2, 0, -1]]}}, "run_times": ["r²SCAN relaxation, force constants and local modes, in VASP, in the small cell (72 atoms): 2,161 s on 16 vCPUs (AMD EPYC).", "HSE06 relaxation and displacements, in VASP, in the small cell (72 atoms): 3,001 s on 16 vCPUs (AMD EPYC).", "PBEsol relaxation and displacements, in VASP, in the small cell (72 atoms): 223 s on 16 vCPUs (Intel Xeon).", "RPBE relaxation and displacements, in VASP, in the small cell (72 atoms): 308 s on 16 vCPUs (AMD EPYC).", "r²SCAN single point at another spin, in VASP, in the small cell (72 atoms): 145 s on 16 vCPUs (Intel Xeon)."]}